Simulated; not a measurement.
{"subject": "Segregation of Ge to the Σ5 (001) twist boundary of Mo (bcc)", "series": ["Guests at the Σ5 (001) twist boundary of Mo (bcc), in which the guest changes", "Ge at the grain boundaries of Mo (bcc), in which the boundary changes", "Ge at the Σ5 (001) twist boundary of bcc metals, in which the host changes"], "method": "Plane-wave PAW r²SCAN, at a cutoff of 450 eV, with no spin–orbit coupling, zero-point energy or entropy. The periodic cell has 164 sites and one guest for every 0.99 nm² of the boundary, 10.0 Å from its images. Its size is fixed, and its second boundary, whose atoms are held, is 13.1 Å away. The learned potential PET-MAD proposed forms at the boundary from 29 starts. r²SCAN relaxed 7 of those forms, mostly the likeliest to be lowest. The perfect crystal, in a cell of 128 sites, was searched likewise. The starts had the guest both on sites and in holes, and an atom that it replaces goes to the perfect crystal. The boundary has more symmetry than the whole cell, so some of the forms that were relaxed may be near copies. Only the lowest of any that match is listed. A guest beside a vacancy wasn't tried, and a large one may lie lower there. Relaxations ran to 0.015 eV/Å, looser than the program's default, on 4 k-points with a Gaussian smearing of 0.25 eV. Each energy is a single point on 22 k-points, at a smearing of 0.15 eV, with a search for lower electronic states, extrapolated to no smearing. In those the program solves a few k-points and interpolates to the rest, which isn't its default, and the search's trials take a coarser mesh. The other cells' meshes are about as dense. The other methods are such single points on r²SCAN's lowest structures, scaled to their own volume of Mo: PBEsol (300 eV, lengths × 0.9932) and RPBE (300 eV, lengths × 1.008). Neighbours are an element's atoms up to 1.25 times as far as its nearest. A segregation energy is a form's energy less that of the guest's lowest form in the perfect crystal, so a negative one means that the boundary binds it. Whether the guest would dissolve or precipitate isn't tested.", "known_errors": "In our tests on 14 cases in metals, twice the area moved the lowest segregation energy by 0.04 eV on average (6% of the mean size, and at most 0.20 eV), and the change in the work of separation by 0.05 eV on average (5% of the mean size, and at most 0.39 eV). Harder searches on other potentials found a form over 0.05 eV lower, in the bulk or at the boundary, in none of 40 random cases, and on the faces in 1 of 40.", "lab_check": "This sort missed its lab check, of segregation energies in metals. Differences between guests' enthalpies in one metal were off by 0.43 eV, or 139% of their measured size. The median of three of our higher-energy boundaries stood for a polycrystal. Ours is the lowest site's energy at 0 K, while a measurement is made hot, and averages over many sites.", "clean_boundary": {"method": "r²SCAN", "crystal": "bcc", "sigma": 5, "disorientation_deg": 36.87, "energy_J_m2": 2.285, "excess_volume_A": 0.18, "work_of_separation_J_m2": 4.71, "roomiest_hole_radius_A": 2.09, "roomiest_hole_radius_in_the_bulk_A": 1.76, "repeat_in_coincidence_cells": 1, "found_by": "A search of 1,030 trials on interatomic potentials, ranked by the learned PET-MAD, varied the grains' slide, the boundary's number of atoms and its repeat, at the crystal's composition. r²SCAN relaxed the lowest candidates, and this is the lowest of those that ended soundly, or the simplest that ties with it. Another form lies within 3% of its energy."}, "in_the_perfect_crystal": [{"form": "in place of Mo", "r²SCAN": {"site_without_the_guest": {"neighbours": "14 Mo at a mean 2.91 Å", "Voronoi_volume_A3": 15.6}, "guest_to_neighbours_A": {"Mo": [2.75, 2.75, 2.75, 2.75, 2.76, 2.76, 2.76, 2.76, 3.12, 3.12, 3.12, 3.12, 3.12, 3.12]}, "guest_Voronoi_volume_A3": 15.9, "largest_move_of_the_host_A": 0.03, "guest_Bader_charge_e": -0.57}}], "at_the_boundary": [{"form": "in place of Mo, 0.4 Å from the plane", "r²SCAN": {"site_without_the_guest": {"neighbours": "10 Mo at a mean 2.78 Å", "Voronoi_volume_A3": 15.8}, "guest_to_neighbours_A": {"Mo": [2.55, 2.57, 2.65, 2.65, 2.69, 2.79, 2.82, 2.83, 2.88, 2.94]}, "guest_Voronoi_volume_A3": 15.6, "largest_move_of_the_host_A": 0.12, "guest_Bader_charge_e": -0.66, "segregation_energy_eV": -0.94}}, {"form": "in place of Mo, 1.9 Å from the plane", "r²SCAN": {"site_without_the_guest": {"neighbours": "11 Mo at a mean 2.83 Å", "Voronoi_volume_A3": 15.9}, "guest_to_neighbours_A": {"Mo": [2.53, 2.6, 2.67, 2.73, 2.8, 2.82, 2.85, 2.98, 3.01, 3.02, 3.06, 3.06]}, "guest_Voronoi_volume_A3": 16.1, "largest_move_of_the_host_A": 0.39, "guest_Bader_charge_e": -0.62, "segregation_energy_eV": -0.66}}, {"form": "in place of Mo, 1.9 Å from the plane (the tightest site)", "r²SCAN": {"site_without_the_guest": {"neighbours": "13 Mo at a mean 2.87 Å", "Voronoi_volume_A3": 15.3}, "guest_to_neighbours_A": {"Mo": [2.66, 2.66, 2.67, 2.67, 2.7, 2.7, 2.7, 2.7, 2.93, 3.02, 3.03]}, "guest_Voronoi_volume_A3": 15.1, "largest_move_of_the_host_A": 0.36, "guest_Bader_charge_e": -0.67, "segregation_energy_eV": -0.54}}, {"form": "in place of Mo, 1.2 Å from the plane", "r²SCAN": {"site_without_the_guest": {"neighbours": "9 Mo at a mean 2.83 Å", "Voronoi_volume_A3": 17.0}, "guest_off_that_site_A": 0.73, "guest_to_neighbours_A": {"Mo": [2.63, 2.66, 2.67, 2.69, 2.71, 2.77, 2.78, 2.9, 3.03, 3.07, 3.27]}, "guest_Voronoi_volume_A3": 16.6, "largest_move_of_the_host_A": 0.25, "guest_Bader_charge_e": -0.55, "segregation_energy_eV": -0.47}}, {"form": "in place of Mo, on the plane (the roomiest site)", "r²SCAN": {"site_without_the_guest": {"neighbours": "12 Mo at a mean 2.93 Å", "Voronoi_volume_A3": 17.3}, "guest_to_neighbours_A": {"Mo": [2.65, 2.65, 2.81, 2.83, 2.85, 2.85, 2.89, 2.89, 3.01, 3.03, 3.27, 3.3]}, "guest_Voronoi_volume_A3": 17.3, "largest_move_of_the_host_A": 0.18, "guest_Bader_charge_e": -0.53, "segregation_energy_eV": -0.3}}], "lowest_form": {"segregation_energy_eV": {"r²SCAN": -0.94, "PBEsol": -0.8, "RPBE": -0.82}, "agreement": "The methods agree on the sign. In r²SCAN, PBEsol and RPBE the boundary binds the guest. They span 0.14 eV, or 15% of the largest."}, "cohesion": {"method": "The cell is parted at the weakest cut that was found for the clean boundary (others may be as weak) by 13 Å of vacuum, with a dipole correction, and relaxed. The change in the work of separation is the guest's energy on the faces less that in its lowest form at the boundary (Rice and Wang's measure), so a positive one strengthens it and a negative one embrittles it. This is ideal brittle parting, with no plasticity, and it matters only as far as the guest gathers there. r²SCAN relaxed 4 of the potential's forms on the faces.", "lab_check": "This sort passed its lab check, of the sign of a guest's effect on cohesion in metals. Most of those measurements are loose, and the size of the change is unchecked.", "doubts": ["Some of these results are doubtful; see the notes after them."], "with_the_guest_in_its_lowest_form_on_or_just_under_either_face": {"form": "in place of Mo, in the outermost plane of a face", "r²SCAN": {"site_without_the_guest": {"neighbours": "5 Mo at a mean 2.61 Å"}, "guest_to_neighbours_A": {"Mo": [2.61, 2.61, 2.61, 2.61, 2.75]}, "largest_move_of_the_host_A": 0.49, "guest_Bader_charge_e": -0.68, "change_in_work_function_eV": 0.4, "segregation_energy_eV": -2.48}, "change_in_work_of_separation_eV_per_guest": {"r²SCAN": -1.54, "PBEsol": -1.56, "RPBE": -1.47}, "at_this_coverage": {"r²SCAN": {"J_m2": -0.25, "percent_of_the_clean_work": -5.3}}, "agreement": "The methods agree on the sign. In r²SCAN, PBEsol and RPBE it lowers the work of separation of the boundary. They span 0.09 eV, or 6% of the largest."}, "with_the_guest_left_where_that_cut_finds_it": {"form": "in place of Mo, 1.4 Å beneath the outermost plane of a face, though open to the vacuum", "r²SCAN": {"site_without_the_guest": {"neighbours": "5 Mo at a mean 2.67 Å"}, "guest_to_neighbours_A": {"Mo": [2.68, 2.68, 2.68, 2.68, 2.99, 3.22, 3.22, 3.22, 3.22]}, "largest_move_of_the_host_A": 0.49, "guest_Bader_charge_e": -0.65, "change_in_work_function_eV": 0.01, "segregation_energy_eV": -1.91}, "change_in_work_of_separation_eV_per_guest": {"r²SCAN": -0.97, "PBEsol": -0.98, "RPBE": -0.95}, "at_this_coverage": {"r²SCAN": {"J_m2": -0.16, "percent_of_the_clean_work": -3.3}}, "agreement": "The methods agree on the sign. In r²SCAN, PBEsol and RPBE it lowers the work of this parting, which isn't the easiest. They span 0.03 eV, or 3% of the largest."}, "notes_on_the_results": {"doubts": ["The host's moves on the faces count from a stored cell, which moves by up to 0.5 Å with no guest."]}}, "structure": {"about": "The lowest form at the boundary, relaxed in r²SCAN, in Å, from the guest outwards. The boundary is normal to z.", "cell": [[9.964, 0.0, 0.0], [0.0, 9.964, 0.0], [-1.984, 1.984, 26.197]], "atoms": "Ge 0.00 0.00 0.00; Mo 0.40 0.73 2.41; Mo 1.03 -1.96 -1.30; Mo -1.84 1.70 0.85; Mo -2.24 -0.64 -1.26; Mo 1.89 1.17 -1.51; Mo -1.17 -2.53 0.08; Mo 2.76 -0.39 0.45; Mo -0.98 2.22 -1.45; Mo 1.00 2.65 0.52; Mo -0.12 0.13 -2.93; Mo 1.23 -2.21 2.23; Mo -2.52 -0.46 2.24; Mo -0.64 -1.34 3.86; Mo -1.11 -2.79 -2.94; Mo 2.86 -0.83 -2.98; Mo 3.31 1.56 2.39; Mo -0.63 3.64 2.38; Mo 0.91 3.17 -2.97; Mo -3.11 1.16 -2.95; Mo -1.69 -3.43 2.37; Mo -4.38 0.60 0.83; Mo 0.62 -4.38 0.84; Mo 3.82 2.41 0.06; Mo -1.66 1.65 3.87; Mo 2.36 -0.35 3.87; Mo 3.11 -3.25 0.83; Mo -4.05 -2.22 0.45; Mo 1.35 2.66 3.86; Mo 0.88 -1.83 -4.49; Mo 4.76 0.09 -1.47; Mo -2.11 -0.82 -4.49; Mo 3.97 -2.76 -1.47; Mo 1.88 1.17 -4.55; Mo -0.23 -4.87 -1.45; Mo -3.92 2.99 -1.25; Mo -3.08 -3.79 -1.46; Mo 4.34 -1.33 2.39; Mo -1.11 2.16 -4.53; Mo -2.23 4.61 0.52; Mo -3.74 2.78 2.19; Mo 1.87 -3.82 -2.95; Mo 2.70 4.31 -1.26; Mo 3.88 2.20 -2.94; Mo -4.08 -1.83 -2.95; Mo 0.37 0.66 5.45; Mo -2.13 4.15 -2.94; Mo 2.50 4.50 2.18; Mo -3.62 -2.31 3.87; Mo 0.40 -4.32 3.86; Mo -4.58 0.66 3.86; Mo -2.61 -0.34 5.43; Mo 1.36 -2.33 5.41; Mo 3.31 -3.33 3.85; Mo -0.12 0.17 -6.08; Mo -2.62 4.62 3.87; Mo -0.63 3.64 5.45; Mo 3.87 -2.82 -4.53; Mo -1.62 -3.33 5.45; Mo -0.12 -4.81 -4.53; Mo 3.35 1.65 5.45; Mo 4.86 0.17 -4.53; Mo -4.56 -4.22 2.39; Mo -3.11 -3.81 -4.53; Mo 2.88 4.16 -4.49; Mo 2.87 -0.82 -6.10; Mo -1.12 -2.82 -6.09; Mo -4.09 3.15 -4.48; Mo 4.35 3.65 3.86; Mo 0.88 3.16 -6.10; Mo -3.11 1.17 -6.08; Mo 4.92 4.90 0.06; Mo -3.63 2.66 5.40; Mo 4.35 -1.33 5.46; Mo -0.63 -1.34 7.01; Mo -1.62 1.66 7.01; Mo 2.37 -0.34 7.02; Mo 1.87 -3.81 -6.08; Mo 4.86 -4.85 -2.93; Mo 2.37 4.64 5.41; Mo 3.87 2.16 -6.08; Mo -4.10 -1.83 -6.09; Mo 1.37 2.65 7.01; Mo -2.12 4.16 -6.09; Mo 0.88 -1.82 -7.64; Mo -2.11 -0.83 -7.64; Mo 1.87 1.18 -7.70; Mo -1.12 2.16 -7.65; Mo -3.62 -2.33 7.01; Mo 0.37 -4.32 7.01; Mo -4.61 -4.32 5.44; Mo -4.61 0.66 7.01; Mo 3.36 -3.33 7.00; Mo 0.37 0.66 8.58; Mo -2.62 4.64 7.02; Mo -2.62 -0.33 8.57; Mo 1.37 -2.33 8.56; Mo 4.36 3.65 7.00; Mo 3.86 -2.82 -7.65; Mo -0.12 -4.82 -7.69; Mo 4.86 0.16 -7.69; Mo -3.12 -3.81 -7.69; Mo 4.87 -4.82 -6.08; Mo 2.87 4.15 -7.64; Mo -0.11 0.17 -9.22; Mo -4.10 3.16 -7.63; Mo -0.61 3.65 8.61; Mo -1.63 -3.33 8.61; Mo 3.35 1.66 8.61; Mo -3.61 2.65 8.56; Mo 2.87 -0.79 -9.24; Mo -1.13 -2.86 -9.24; Mo 0.87 3.16 -9.23; Mo -3.14 1.17 -9.22; Mo 2.37 4.65 8.57; Mo 1.85 -3.82 -9.22; Mo 3.86 2.12 -9.23; Mo -0.62 -1.36 10.15; Mo -4.11 -1.83 -9.22; Mo -5.59 -1.34 8.62; Mo -2.11 4.19 -9.24; Mo -1.62 1.68 10.14; Mo 2.41 -0.33 10.16; Mo 1.37 2.65 10.15; Mo -4.61 -4.33 8.57; Mo 0.87 -1.83 -10.69; Mo -2.02 -0.76 -10.71; Mo -1.23 2.10 -10.71; Mo -3.61 -2.33 10.15; Mo 1.71 1.32 -10.91; Mo 3.36 -3.31 10.14; Mo -4.64 0.65 10.16; Mo -2.58 4.65 10.16; Mo 4.88 -4.82 -9.22; Mo 0.34 5.63 10.16; Mo 0.31 0.56 11.64; Mo 3.75 -2.89 -10.71; Mo -4.11 3.16 -10.69; Mo -2.55 -0.23 11.64; Mo 1.37 -2.33 11.61; Mo -3.27 -3.67 -10.91; Mo 0.02 -4.97 -10.91; Mo 5.01 0.02 -10.91; Mo -5.60 3.63 10.15; Mo -0.47 3.50 11.83; Mo -1.77 -3.17 11.83; Mo 3.21 1.81 11.83; Mo -3.61 2.65 11.61; Mo 2.97 -5.74 -10.71; Mo 2.80 -0.58 -12.25; Mo -0.05 -0.25 -12.64; Mo -1.07 -3.07 -12.25; Mo 2.44 4.75 11.64; Mo 3.92 1.91 -12.25; Mo -5.45 -1.49 11.83; Mo -3.20 1.58 -12.64; Mo 1.79 -3.40 -12.64; Mo -0.38 2.60 -13.03; Mo -2.87 -1.27 -13.03; Mo -2.18 -5.57 -12.25; Mo -4.67 5.54 11.64; Mo 2.11 3.71 -13.03; Mo 4.60 -2.38 -13.03; Mo 4.93 -5.24 -12.64"}, "run_times": ["relaxations with the learned potential PET-MAD, which propose the guest's sites, 3 runs (128 to 164 atoms): 70 to 334 s each on 16 vCPUs (AMD EPYC, Intel Xeon).", "r²SCAN relaxation, 4 runs (128 to 129 atoms): 168 to 1,458 s each on 8 vCPUs (AMD EPYC, Intel Xeon).", "r²SCAN single point, with a search for lower electronic states, in the DFT code, 3 runs (128 to 164 atoms): 340 to 1,461 s each on 16 vCPUs (AMD EPYC, Intel Xeon).", "PBEsol stresses of the perfect crystal, for its lattice, in the DFT code (1 atoms): 5 s on 16 vCPUs (AMD EPYC).", "PBEsol single point, with a search for lower electronic states, in the DFT code, 4 runs (128 to 164 atoms): 28 to 46 s each on one H100.", "PBEsol single point, with a search for lower electronic states, in the DFT code (128 atoms): 144 s on 16 vCPUs (AMD EPYC).", "RPBE stresses of the perfect crystal, for its lattice, in the DFT code (1 atoms): 4 s on 16 vCPUs (AMD EPYC).", "RPBE single point, with a search for lower electronic states, in the DFT code, 2 runs (128 atoms): 100 to 253 s each on 16 vCPUs (AMD EPYC).", "r²SCAN relaxation, 9 runs (164 atoms): 398 to 1,463 s each on 16 vCPUs (AMD EPYC, Intel Xeon).", "r²SCAN single point, with a search for lower electronic states, in the DFT code, 9 runs (164 atoms): 43 to 101 s each on one H100.", "PBEsol single point, with a search for lower electronic states, in the DFT code, 2 runs (164 atoms): 26 to 29 s each on one H200.", "RPBE single point, with a search for lower electronic states, in the DFT code, 3 runs (164 atoms): 29 to 39 s each on one H100.", "RPBE single point, with a search for lower electronic states, in the DFT code, 2 runs (164 atoms): 26 to 32 s each on one H200.", "r²SCAN relaxation (164 atoms): 37 s on one H200.", "r²SCAN relaxation, 7 runs (164 to 165 atoms): 21 to 33 s each on one H100.", "r²SCAN single point, with a search for lower electronic states, in the DFT code (164 atoms): 82 s on one H200."]}